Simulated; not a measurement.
{"material": "Cmcm TiSi₂(010) on Pnma Sr₃SiO(010)", "family": "metals on semiconductors and insulators", "design": {"substrate": "Sr3SiO", "film": "TiSi2 Cmcm", "fit": 1}, "method": "One abrupt interface between two stoichiometric slabs in vacuum, at 0 K, with the film strained to the substrate. Indices are on the axes of each space group's standard setting. Each crystal was relaxed beforehand in r²SCAN+rVV10 in VASP. The learned potential PET-MAD ranked its faces and endings, and with D3 chose the arrangement, and but for magnetic metals and some other magnets set the film's thinning and inner displacements and each slab's far face, which DFT holds as they are. r²SCAN+rVV10 in our DFT code (PAW, 480 eV, dipole correction) relaxed up to 6 Å on each side of the interface, and the same atoms of each slab alone, for up to three pairs of endings. The values are those of the pair with the highest work of separation less the cost of its two cuts, which is the potential's. That pair's bare film is then compared, by its shape, with a table, made once beforehand, of the substrates that this library's calculations relaxed for the same cut of its face. Here the most like of them lies clearly above the lowest in a cell that tiles this one, of those with no more paired anions. So the film is also started from that lowest slab, strained to fit, and relaxed and run in the same way as the search's. It ends 0.31 J/m² lower, so the work of separation, the film's bare levels and the dipole are that film's. Band edges are those of the unstrained bulk crystals in HSE06, plus any spin–orbit shift, lined up by the atoms' potentials in each slab's middle, and followed to the interface along any field there. The spin–orbit shifts of Sr₃SiO are from r²SCAN in VASP.", "check_against_measurements": {"summary": "The barriers were compared with published measurements on 249 pairs, whatever face was measured and with a pair's two barriers related by its measured gap, and were 0.45 eV off for electrons and 0.53 for holes (root mean square), with the largest misses on wide gaps. Their differences between two substrates under one metal beat predicting none, though for electrons only narrowly without the gaps of over 5 eV, but those between two metals on one substrate didn't: they were 0.44 eV off against 0.38, though 70% of those measured at 0.2 eV or more had the right sign. The works were compared with those of 62 pairs, mostly from liquid drops on ceramics or glass and then raised by 28% (the median by which the solid metals' calculated surface energies exceed their liquids' measured surface tensions), and were 0.76 J/m² too high on average, most of all on nitrides, SiC and diamond, and their differences were worse than predicting none (1.04 against 0.54 J/m²). The dipole is unchecked. Where two metals' barriers were calculated to differ by 0.65 eV or more, the measured difference was typically a third of that, so a ranking of metals is the calculation's, and may not hold in real contacts. The 25 electron barriers that were calculated at 0.6 eV or less, with 1.5 eV or more for holes, were 0.5 eV too low on average. About a fifth of the library was added after this comparison: most of its magnets, ordered alloys and semimetals, every crystal of over 24 atoms, and those with Pr, Nd or a noble gas. Eleven electron barriers with those metals, seven of them Cr's, were then 0.77 eV off, or 0.43 without Cr on BN, which was 2.2 eV too low. Three more were stopped unfinished.", "properties": {"electron barrier": {"bar": "missed, with an error in a change of substrate of 0.63 eV, against a bar of 0.40 and 1.31 for predicting no change", "least_change_taken_as_resolved": "0.65 eV"}, "hole barrier": {"bar": "missed, with an error in a change of substrate of 0.80 eV, against a bar of 0.40 and 1.71 for predicting no change", "least_change_taken_as_resolved": "0.8 eV"}}, "failed": {"a barrier's change between two metals on one substrate": "an error of 0.44 eV, against a bar of 0.40 and 0.38 for predicting no change", "work of separation": "an error in a change of 1.04 J/m², against a bar of 0.45 and 0.54 for predicting no change"}}, "known_limit": "Against measurements of liquid metals on crystals with a gap, this method's works of separation did worse than predicting no change. They are those of ideal, clean faces, and can be many times the measured ones, above all on diamond, SiC and nitrides.", "warnings": ["Nothing tests how far the two crystals would react in time, or whether this interface could be grown. Other faces, endings or oxygen contents can give very different values."], "caution": "Some of these results are doubtful; see the notes after them.", "substrate": {"formula": "Sr3SiO", "space_group": "Pnma", "lattice_lengths_A": [7.107, 10.057, 7.12], "face": "(010)", "cells_in_the_ending": 1, "outer_planes_before_relaxing": "Sr₂O, Sr₂Si₂ at 2.5 Å (the cut goes through a plane of Sr₄O₂, and leaves it partly filled, with Sr₂O)", "on_the_relaxed_bare_face": "each element's outermost atom lies at a depth of 0.0 Å for Sr, 0.2 Å for O and 2.9 Å for Si", "hse06_gap_eV": 0.68, "r2scan_rvv10_gap_without_spin_orbit_coupling_eV": 0.47, "spin_orbit_coupling_included": true, "bare_ionisation_energy_eV": 2.45, "bare_electron_affinity_eV": 1.76}, "film": {"formula": "TiSi2", "space_group": "Cmcm", "lattice_lengths_A": [3.522, 13.501, 3.563], "face": "(010)", "cells_in_the_ending": 1, "outer_planes_before_relaxing": "Si₂, Ti at 2.0 Å, Si at 2.6 Å", "on_the_relaxed_bare_face": "each element's outermost atom lies at a depth of 0.0 Å for Si and 2.9 Å for Ti", "note": "The lattice lengths are the unstrained crystal's, and the bare levels the strained film's.", "bare_work_function_eV": 4.9}, "fit": "4 cells of TiSi₂(010) on 1 of Sr₃SiO(010), with [100] along [100], in 50.6 Å² and 98 atoms; the film is strained by +0.9% and −0.1% in the plane and −0.1% along its normal", "values": {"electron_barrier_eV": 0.75, "hole_barrier_eV": -0.06, "work_of_separation_J_per_m2": 1.2, "shortest_distance_across_A": 1.68, "interface_dipole_eV": 2.39}, "standard_errors": {"electron_barrier_eV": 0.2, "hole_barrier_eV": 0.2, "interface_dipole_eV": 0.2}, "definitions": {"electron_barrier_eV": "The substrate's conduction edge less the Fermi level.", "hole_barrier_eV": "The Fermi level less the substrate's valence edge.", "work_of_separation_J_per_m2": "The energy to part the interface into two relaxed slabs, with the film still strained.", "shortest_distance_across_A": "The shortest distance between an atom of the substrate and one of the film.", "interface_dipole_eV": "How far joining raises the film's levels against the substrate's, from where a common vacuum level puts them.", "standard_errors": "Rough allowances for tied endings, a field in a slab, charge in r²SCAN's bands or a semimetal's gap on the k-mesh. They aren't statistical, and leave out the method's own error."}, "search": ["the learned potential PET-MAD, with D3's dispersion, relaxed 30 placings of 3 pairs of endings, and has a work of separation of 1.39 J/m² for this one, against its own bare slabs", "Sr₃SiO ends, before relaxing and in one cell of its face, in Sr₂O, Sr₂Si₂ at 2.5 Å (the cut goes through a plane of Sr₄O₂, and leaves it partly filled, with Sr₂O)", "TiSi₂ ends, before relaxing and in one cell of its face, in Si₂, Ti at 2.0 Å, Si at 2.6 Å"], "other_endings": ["with TiSi₂ ending in Si, Ti at 0.6 Å, Si₂ at 2.6 Å, the search's own cells rank 0.06 J/m² behind in the same DFT, and that pair was taken no further", "with TiSi₂ ending in Ti, Si at 0.6 Å, Si at 2.2 Å, Ti at 2.8 Å, the search's own cells rank 0.09 J/m² behind in the same DFT, and that pair was taken no further"], "bonding": "shortest distance across 1.68 Å (Si–O, the film's atom first); contacts within 1.17 times their covalent radii and 0.7 Å of both atoms' shortest: Si–O 2.0 per nm² at 1.68 Å, Si–Sr 9.9 per nm² at 3.00–3.30 Å", "structure": {"cell_A": [[7.107, 0.0, 0.0], [0.0, 7.12, 0.0], [0.0, 0.0, 51.84]], "symbols": "O Sr Sr Sr Sr Si Si Sr Sr O O Sr Sr Sr Sr Si Si Sr Sr O O Sr Sr Sr Sr Si Si Sr Sr O O Sr Sr Sr Sr Si Si Sr Sr O O Sr Sr Sr Sr Si Si Sr Sr O Ti Si Si Ti Si Si Ti Si Si Ti Si Si Ti Si Si Ti Si Si Ti Si Si Ti Si Si Ti Si Si Ti Si Si Ti Si Si Ti Si Si Ti Si Si Ti Si Si Ti Si Si Ti Si Si", "substrate_atoms": 50, "positions_from_the_learned_potential_A": [[3.63, 3.91, 6.55], [2.03, 5.37, 6.8], [5.49, 5.0, 6.75], [7.01, 0.6, 8.86], [3.47, 2.8, 8.59], [3.83, 6.9, 8.89], [0.22, 3.66, 8.93], [5.52, 5.11, 11.02], [1.99, 5.5, 11.0], [0.02, 0.05, 11.33], [3.57, 3.51, 11.4], [1.6, 1.99, 11.68], [5.12, 1.58, 11.68], [0.04, 6.72, 13.88], [3.6, 3.96, 13.88], [3.44, 0.02, 13.88], [6.99, 3.54, 13.88], [5.15, 1.6, 16.1], [1.6, 1.96, 16.1], [3.55, 3.56, 16.39], [0.0, 0.0, 16.39], [1.95, 5.52, 16.68], [5.51, 5.16, 16.68], [7.06, 0.4, 18.9], [3.51, 3.16, 18.9], [3.67, 7.1, 18.9], [0.12, 3.58, 18.9], [5.51, 5.16, 21.13], [1.95, 5.52, 21.13], [0.0, 0.0, 21.42], [3.55, 3.56, 21.42], [1.6, 1.96, 21.71], [5.15, 1.6, 21.71], [0.04, 6.72, 23.93], [3.6, 3.96, 23.93], [3.44, 0.02, 23.93], [6.99, 3.54, 23.93], [5.19, 1.66, 26.22], [1.67, 1.89, 26.22], [3.55, 3.56, 26.41], [7.1, 7.11, 26.5], [1.9, 5.44, 26.76], [5.43, 5.18, 26.78], [6.97, 0.36, 29.06], [3.34, 3.08, 29.34], [3.68, 0.05, 28.64], [0.17, 3.51, 28.67], [6.33, 3.89, 31.48], [3.03, 6.22, 31.38], [3.86, 3.88, 31.66], [0.28, 1.99, 45.29], [2.06, 0.21, 45.12], [2.06, 1.98, 43.39], [0.28, 0.2, 42.73], [0.28, 1.99, 40.78], [2.06, 0.21, 40.77], [2.06, 1.99, 38.79], [0.28, 0.21, 38.24], [3.84, 2.0, 36.55], [2.04, 0.22, 36.02], [2.06, 2.01, 34.01], [0.28, 0.19, 33.83], [0.28, 5.55, 45.29], [2.06, 3.77, 45.12], [2.06, 5.54, 43.39], [0.28, 3.76, 42.73], [0.28, 5.55, 40.78], [2.06, 3.77, 40.77], [2.06, 5.55, 38.79], [0.28, 3.77, 38.24], [3.83, 5.54, 36.53], [2.02, 3.74, 36.15], [2.09, 5.46, 34.17], [0.32, 3.76, 34.26], [3.83, 1.99, 45.29], [5.61, 0.21, 45.12], [5.61, 1.98, 43.39], [3.84, 0.2, 42.73], [3.84, 1.99, 40.78], [5.61, 0.21, 40.77], [5.61, 1.99, 38.79], [3.84, 0.2, 38.16], [0.27, 1.98, 36.65], [5.64, 0.21, 36.02], [5.59, 2.03, 34.05], [3.87, 0.24, 34.12], [3.83, 5.55, 45.29], [5.61, 3.77, 45.12], [5.61, 5.54, 43.39], [3.84, 3.76, 42.73], [3.84, 5.55, 40.78], [5.61, 3.77, 40.77], [5.61, 5.55, 38.79], [3.84, 3.77, 38.18], [0.28, 5.55, 36.65], [5.63, 3.77, 36.11], [5.57, 5.56, 34.07], [3.72, 3.69, 33.35]], "relaxed_positions_A": [[3.63, 3.91, 6.55], [2.03, 5.37, 6.8], [5.49, 5.0, 6.75], [7.01, 0.6, 8.86], [3.47, 2.8, 8.59], [3.83, 6.9, 8.89], [0.22, 3.66, 8.93], [5.52, 5.11, 11.02], [1.99, 5.5, 11.0], [0.02, 0.05, 11.33], [3.57, 3.51, 11.4], [1.6, 1.99, 11.68], [5.12, 1.58, 11.68], [0.04, 6.72, 13.88], [3.6, 3.96, 13.88], [3.44, 0.02, 13.88], [6.99, 3.54, 13.88], [5.15, 1.6, 16.1], [1.6, 1.96, 16.1], [3.55, 3.56, 16.39], [0.0, 0.0, 16.39], [1.95, 5.52, 16.68], [5.51, 5.16, 16.68], [7.06, 0.4, 18.9], [3.51, 3.16, 18.9], [3.67, 7.1, 18.9], [0.12, 3.58, 18.9], [5.51, 5.16, 21.13], [1.95, 5.52, 21.13], [0.0, 0.0, 21.42], [3.55, 3.56, 21.42], [1.6, 1.96, 21.71], [5.15, 1.6, 21.71], [0.04, 6.72, 23.93], [3.6, 3.96, 23.93], [3.44, 0.02, 23.93], [6.99, 3.54, 23.93], [5.26, 1.74, 26.24], [1.73, 1.82, 26.22], [3.53, 3.57, 26.42], [7.09, 7.1, 26.49], [1.82, 5.37, 26.68], [5.34, 5.26, 26.7], [7.02, 0.26, 29.01], [3.37, 3.16, 29.25], [3.59, 0.09, 28.54], [0.08, 3.49, 28.6], [6.42, 3.63, 31.49], [3.21, 6.29, 31.37], [3.93, 3.87, 31.62], [0.28, 2.0, 45.35], [2.06, 0.23, 45.18], [2.06, 2.0, 43.45], [0.28, 0.22, 42.79], [0.28, 2.0, 40.84], [2.06, 0.22, 40.84], [2.06, 2.0, 38.86], [0.28, 0.23, 38.33], [3.84, 2.02, 36.63], [2.06, 0.23, 36.08], [2.06, 2.03, 33.96], [0.29, 0.2, 33.81], [0.28, 5.57, 45.35], [2.06, 3.79, 45.18], [2.06, 5.56, 43.45], [0.28, 3.78, 42.79], [0.28, 5.57, 40.84], [2.06, 3.78, 40.84], [2.06, 5.57, 38.86], [0.28, 3.78, 38.3], [3.83, 5.55, 36.63], [2.01, 3.78, 36.23], [2.08, 5.45, 34.13], [0.32, 3.75, 34.31], [3.83, 2.0, 45.35], [5.61, 0.23, 45.18], [5.61, 2.0, 43.45], [3.84, 0.22, 42.79], [3.84, 2.0, 40.84], [5.61, 0.22, 40.84], [5.61, 2.0, 38.86], [3.83, 0.23, 38.23], [0.28, 1.99, 36.72], [5.62, 0.22, 36.09], [5.59, 2.03, 34.09], [3.86, 0.24, 34.14], [3.83, 5.57, 45.35], [5.61, 3.79, 45.18], [5.61, 5.56, 43.45], [3.84, 3.78, 42.79], [3.84, 5.57, 40.84], [5.61, 3.78, 40.84], [5.61, 5.57, 38.86], [3.84, 3.79, 38.27], [0.29, 5.58, 36.73], [5.65, 3.79, 36.21], [5.6, 5.55, 34.04], [3.75, 3.71, 33.29]], "largest_force_eV_per_A": 0.046}, "notes_on_the_results": {"warnings": ["Alone, the slab of Sr₃SiO has states deep in its gap, as a face that isn't fully reconstructed does. Its bare levels, the dipole and the work may therefore be far from a real surface's, and so may the line-up where the crystals hardly bond.", "The Fermi level has reached r²SCAN's own valence band, whose carriers hold it back, so the barriers are less sure. The edges are read just behind the relaxed atoms.", "A negative barrier's size isn't reliable, since the edges were corrected after the charge had settled, and the k-mesh misses the band's extremum. It means that there is little or no barrier, and that the other is about the gap.", "The joined cell has rearranged, moving an atom of Sr in Sr₃SiO by 1.8 Å, and another search could end elsewhere.", "Alone, the slab of Sr₃SiO has rearranged, moving an atom of Sr by 1.7 Å, much as in the joined cell. Its bare levels are that slab's, and the work is measured against it.", "Alone, the slab of TiSi₂ has rearranged, moving an atom of Si by 2.1 Å. Its bare levels are that slab's, and the work is measured against it.", "The joined cell is the search's own, and wasn't started again from the lower bare film, so it may not be the lowest. A lower one would have a higher work, and could have another line-up and dipole.", "The comparison with measurements had each search's own bare slabs and joined cell, so it doesn't test a work that is found this way."]}, "run_times": ["structure search with the learned potential PET-MAD and D3 (98 atoms): 172 s on 16 vCPUs (AMD EPYC).", "r²SCAN+rVV10 potentials and edges of a bulk crystal in our DFT code (20 atoms): 8 s on 16 vCPUs (AMD EPYC).", "HSE06 band edges of a bulk crystal in our DFT code (20 atoms): 11 s on 60 vCPUs (AMD EPYC).", "r²SCAN+rVV10 relaxation of a slab in our DFT code, 6 runs (48 to 98 atoms): 27 to 220 s each on 16 vCPUs (AMD EPYC, Intel Xeon).", "r²SCAN+rVV10 single point of a slab in our DFT code, 6 runs (48 to 98 atoms): 31 to 334 s each on 16 vCPUs (AMD EPYC, Intel Xeon).", "r²SCAN+rVV10 relaxation of a slab in our DFT code (50 atoms): 148 s on 16 vCPUs (AMD EPYC).", "r²SCAN+rVV10 single point of a slab in our DFT code (50 atoms): 379 s on 16 vCPUs (AMD EPYC).", "r²SCAN+rVV10 relaxation of the film that starts from the table's slab in our DFT code (48 atoms): 29 s on 16 vCPUs (Intel Xeon).", "r²SCAN+rVV10 single point of the film that starts from the table's slab in our DFT code (48 atoms): 95 s on 16 vCPUs (Intel Xeon).", "HSE06 band edges of Sr₃SiO, at listed points and over the zone, in our DFT code (20 atoms): 14 s on 16 vCPUs (Intel Xeon)."]}